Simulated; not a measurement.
{"series": "Competing phases: perovskite SrTiO₃ with 7 M for Ti in 8 formula units, with its cations in a quasi-random order, stress-free", "what_changes": "M", "about": "These values are gathered from the members' own records, and the series may have further members that aren't given here. A pair of members is compared in the methods that have both. The methods disagree on it if two put it in opposite orders, each by more than any stated margin, and it's otherwise too close to tell if one is within that margin. Signs are counted likewise. A percentage is null where the mean size is within the margin. Agreement between methods doesn't show that they're right.", "quantities": [{"quantity": "its energy over the compounds into which it could split, in meV per formula unit", "methods_and_checks": ["DFT in VASP at 0 K, in small ordered cells, from structures that the learned potential PET-MAD proposed. Each functional has its own relaxations, but for HSE06, which is on the r²SCAN+rVV10 structures. For such cells it has no check against measurements. A doped cell is one arrangement in one shape of cell, either of which can decide the sign of a change."], "members": [{"member": "Hf", "r²SCAN+rVV10": 37.3, "PBEsol": 37.9, "LDA": 40.4, "HSE06": 38.1}, {"member": "Sn", "r²SCAN+rVV10": 17.9, "PBEsol": 21.5, "LDA": 21.1, "HSE06": 21.7}, {"member": "Zr", "r²SCAN+rVV10": 44.2, "PBEsol": 41.5, "LDA": 44.9, "HSE06": 43.3}], "agreement": {"margin": 1.5, "all methods": {"on_each_member's_sign": {"agree": 3, "disagree": 0}, "on_each_pair's_order": {"agree": 3, "disagree": 0}}, "PBEsol against r²SCAN+rVV10": {"on_each_member's_sign": {"agree": 3, "disagree": 0}, "on_each_pair's_order": {"agree": 3, "disagree": 0}, "mean_difference": 0.5, "mean_absolute_difference_as_percent_of_the_mean_size": 6.9, "mean_absolute_difference_in_changes_between_members_as_percent_of_their_mean_size": 24.0}, "LDA against r²SCAN+rVV10": {"on_each_member's_sign": {"agree": 3, "disagree": 0}, "on_each_pair's_order": {"agree": 3, "disagree": 0}, "mean_difference": 2.33, "mean_absolute_difference_as_percent_of_the_mean_size": 7.0, "mean_absolute_difference_in_changes_between_members_as_percent_of_their_mean_size": 9.5}, "HSE06 against r²SCAN+rVV10": {"on_each_member's_sign": {"agree": 3, "disagree": 0}, "on_each_pair's_order": {"agree": 3, "disagree": 0}, "mean_difference": 1.23, "mean_absolute_difference_as_percent_of_the_mean_size": 5.5, "mean_absolute_difference_in_changes_between_members_as_percent_of_their_mean_size": 17.9}}}]}